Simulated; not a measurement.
{"formula": "Ba3Ni3Ga8", "space_group": "Immm", "property": "Bader charges", "method": {"name": "r²SCAN, with Bader's analysis of the density", "program": "our DFT code", "known_error": "In our tests on over 100 crystals, our DFT code's and VASP's mean charges of an element differed by 0.01 e in the median, and by about 0.3 e at most, in perchlorates, where our DFT code's match a calculation with all the electrons."}, "notes": ["Sites are numbered by element in the order of the structure's list, and are given only where an element's atoms differ by 0.05 e or more.", "A Bader charge is not an oxidation state: in a salt it's usually smaller, and in an alloy it also counts how the atoms share the space.", "Our own script averages the atoms' charges, and gives any maximum of the density on a bond between two like atoms of a non-metal or metalloid to those atoms.", "Electrons between the atoms, as in an electride, count as an atom's unless the density has a maximum there."], "caution": "The crystal's structure or ground state is in some doubt; see the notes after the results.", "values": {"mean_charges_e": {"Ba": 1.17, "Ni": -0.46, "Ga": -0.26}, "charges_of_unlike_sites_e": {"Ba1": 1.24, "Ba2": 1.14, "Ga1": -0.18, "Ga2": -0.35}, "mean_basin_volumes_Å3": {"Ba": 26.6, "Ni": 17.4, "Ga": 20.8}}, "structure": {"cell": {"a": 4.286, "b": 11.422, "c": 12.202}, "sites": [["Ba", "2a", 0, 0, 0], ["Ba", "4i", 0, 0, 0.3099], ["Ni", "2d", 0.5, 0, 0.5], ["Ni", "4h", 0, 0.2315, 0.5], ["Ga", "8l", 0, 0.302, 0.1048], ["Ga", "8l", 0, 0.3193, 0.3246]], "relaxed_in": "r²SCAN", "starting_structure": "a guess, made by putting other elements into a known structure and scaling its cell"}, "ground_state": {"method": "r²SCAN", "program": "our DFT code", "energy_above_hull_meV_per_atom": 140, "magnetic_order": "none"}, "notes_on_the_results": {"notes": ["The remaining notes are on the crystal's structure and ground state.", "The crystal's relaxation moved far from the starting structure."]}, "run_times": {"this_property": ["Our DFT code, r²SCAN single point with Bader charges (14 atoms, 288 k-points): 31 s on 16 vCPUs (Intel Xeon)."]}}